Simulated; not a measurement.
{"series": "Diffusion of Cl in place of Si, with one Si vacancy, along interfaces of CoSi2 (fluorite)", "what_changes": "the liner or cap", "about": "These values are gathered from the members' own records, and the series may have further members that aren't given here. A pair of members is compared in the methods that have both. The methods disagree on it if two put it in opposite orders, each by more than any stated margin, and it's otherwise too close to tell if one is within that margin. Signs are counted likewise. A percentage is null where the mean size is within the margin. Agreement between methods doesn't show that they're right.", "quantities": [{"quantity": "migration barrier in the easiest direction, in eV", "methods_and_checks": ["r²SCAN forms and saddles in the DFT code, from a learned potential's search, with the other methods as single points on those structures, scaled to their own lattices. They're at 0 K, with one defect in a small periodic cell. Each migration barrier counts from the lowest state in its own cell, so an interface that binds the mover can have a higher one than the crystal and still carry more. A migration barrier leaves out the cost of forming the defect. Antisites weren't sought beside a guest, while one of the host's own defects stands for any small group that was found with that atom less or more. Guests weren't tried inside the liner or cap. This sort missed its lab check, of activation energies along wires' interfaces. Differences between liners or caps were off by 0.39 eV, or 128% of their measured size. Real liners and caps are often amorphous, and ours are crystals. "], "members": [{"member": "coincidence interface of Si-terminated CoSi2(111) with Si-terminated 3C-SiC(111)", "r²SCAN": 3.15, "PBEsol": 2.98, "RPBE": 2.71}, {"member": "coincidence interface of Si-terminated CoSi2(111) with Ta-terminated WC-type TaN(0001)", "note": "For Cl in place of Si, with one Si vacancy, at the interface: at its highest point in either direction the two sides have sheared by 0.4 Å, which one defect couldn't do to a wide interface, so that barrier may depend on the cell's width.", "r²SCAN": 2.91, "PBEsol": 2.76, "RPBE": 2.69}, {"member": "coincidence interface of Si-terminated CoSi2(111) with β-Si3N4(0001)", "note": "This cell is only 7.5 Å wide, so its energies depend on the coverage. ", "r²SCAN": 2.55, "PBEsol": 2.28, "RPBE": 2.33}], "agreement": {"margin": 0.05, "all methods": {"on_each_member's_sign": {"agree": 3, "disagree": 0}, "on_each_pair's_order": {"agree": 2, "disagree": 0, "too_close_to_tell": 1}}, "PBEsol against r²SCAN": {"on_each_member's_sign": {"agree": 3, "disagree": 0}, "on_each_pair's_order": {"agree": 3, "disagree": 0}, "mean_difference": -0.197, "mean_absolute_difference_as_percent_of_the_mean_size": 6.9, "mean_absolute_difference_in_changes_between_members_as_percent_of_their_mean_size": 20.0}, "RPBE against r²SCAN": {"on_each_member's_sign": {"agree": 3, "disagree": 0}, "on_each_pair's_order": {"agree": 2, "disagree": 0, "too_close_to_tell": 1}, "mean_difference": -0.293, "mean_absolute_difference_as_percent_of_the_mean_size": 10.2, "mean_absolute_difference_in_changes_between_members_as_percent_of_their_mean_size": 36.7}}}, {"quantity": "segregation energy of the lowest state, in eV (negative where it's bound)", "methods_and_checks": ["r²SCAN forms and saddles in the DFT code, from a learned potential's search, with the other methods as single points on those structures, scaled to their own lattices. They're at 0 K, with one defect in a small periodic cell. Each migration barrier counts from the lowest state in its own cell, so an interface that binds the mover can have a higher one than the crystal and still carry more. A migration barrier leaves out the cost of forming the defect. Antisites weren't sought beside a guest, while one of the host's own defects stands for any small group that was found with that atom less or more. Guests weren't tried inside the liner or cap. This sort missed its lab check, of activation energies along wires' interfaces. Differences between liners or caps were off by 0.39 eV, or 128% of their measured size. Real liners and caps are often amorphous, and ours are crystals. "], "members": [{"member": "coincidence interface of Si-terminated CoSi2(111) with Si-terminated 3C-SiC(111)", "r²SCAN": -2.31, "PBEsol": -2.05, "RPBE": -2.07}, {"member": "coincidence interface of Si-terminated CoSi2(111) with Ta-terminated WC-type TaN(0001)", "note": "For Cl in place of Si, with one Si vacancy, at the interface: at its highest point in either direction the two sides have sheared by 0.4 Å, which one defect couldn't do to a wide interface, so that barrier may depend on the cell's width.", "r²SCAN": -1.89, "PBEsol": -1.87, "RPBE": -1.61}, {"member": "coincidence interface of Si-terminated CoSi2(111) with β-Si3N4(0001)", "note": "This cell is only 7.5 Å wide, so its energies depend on the coverage. ", "r²SCAN": -1.48, "PBEsol": -1.39, "RPBE": -1.47}], "agreement": {"margin": 0.05, "all methods": {"on_each_member's_sign": {"agree": 3, "disagree": 0}, "on_each_pair's_order": {"agree": 3, "disagree": 0}}, "PBEsol against r²SCAN": {"on_each_member's_sign": {"agree": 3, "disagree": 0}, "on_each_pair's_order": {"agree": 3, "disagree": 0}, "mean_difference": 0.123, "mean_absolute_difference_as_percent_of_the_mean_size": 6.5, "mean_absolute_difference_in_changes_between_members_as_percent_of_their_mean_size": 28.9}, "RPBE against r²SCAN": {"on_each_member's_sign": {"agree": 3, "disagree": 0}, "on_each_pair's_order": {"agree": 3, "disagree": 0}, "mean_difference": 0.177, "mean_absolute_difference_as_percent_of_the_mean_size": 9.3, "mean_absolute_difference_in_changes_between_members_as_percent_of_their_mean_size": 32.5}}}, {"quantity": "migration barrier in the easiest direction less the perfect crystal's, in eV", "methods_and_checks": ["r²SCAN forms and saddles in the DFT code, from a learned potential's search, with the other methods as single points on those structures, scaled to their own lattices. They're at 0 K, with one defect in a small periodic cell. Each migration barrier counts from the lowest state in its own cell, so an interface that binds the mover can have a higher one than the crystal and still carry more. A migration barrier leaves out the cost of forming the defect. Antisites weren't sought beside a guest, while one of the host's own defects stands for any small group that was found with that atom less or more. Guests weren't tried inside the liner or cap. This sort missed its lab check, of activation energies along wires' interfaces. Differences between liners or caps were off by 0.39 eV, or 128% of their measured size. Real liners and caps are often amorphous, and ours are crystals. "], "members": [{"member": "coincidence interface of Si-terminated CoSi2(111) with Si-terminated 3C-SiC(111)", "r²SCAN": 1.21, "PBEsol": 1.26, "RPBE": 1.1}, {"member": "coincidence interface of Si-terminated CoSi2(111) with Ta-terminated WC-type TaN(0001)", "note": "For Cl in place of Si, with one Si vacancy, at the interface: at its highest point in either direction the two sides have sheared by 0.4 Å, which one defect couldn't do to a wide interface, so that barrier may depend on the cell's width.", "r²SCAN": 0.97, "PBEsol": 1.04, "RPBE": 1.08}, {"member": "coincidence interface of Si-terminated CoSi2(111) with β-Si3N4(0001)", "note": "This cell is only 7.5 Å wide, so its energies depend on the coverage. ", "r²SCAN": 0.61, "PBEsol": 0.56, "RPBE": 0.72}], "agreement": {"margin": 0.05, "all methods": {"on_each_member's_sign": {"agree": 3, "disagree": 0}, "on_each_pair's_order": {"agree": 2, "disagree": 0, "too_close_to_tell": 1}}, "PBEsol against r²SCAN": {"on_each_member's_sign": {"agree": 3, "disagree": 0}, "on_each_pair's_order": {"agree": 3, "disagree": 0}, "mean_difference": 0.0233, "mean_absolute_difference_as_percent_of_the_mean_size": 6.1, "mean_absolute_difference_in_changes_between_members_as_percent_of_their_mean_size": 20.0}, "RPBE against r²SCAN": {"on_each_member's_sign": {"agree": 3, "disagree": 0}, "on_each_pair's_order": {"agree": 2, "disagree": 0, "too_close_to_tell": 1}, "mean_difference": 0.0367, "mean_absolute_difference_as_percent_of_the_mean_size": 11.8, "mean_absolute_difference_in_changes_between_members_as_percent_of_their_mean_size": 36.7}}}, {"quantity": "activation energy of that mover's dilute flux in the easiest direction less the perfect crystal's, in eV (with the segregation energy counted)", "methods_and_checks": ["r²SCAN forms and saddles in the DFT code, from a learned potential's search, with the other methods as single points on those structures, scaled to their own lattices. They're at 0 K, with one defect in a small periodic cell. Each migration barrier counts from the lowest state in its own cell, so an interface that binds the mover can have a higher one than the crystal and still carry more. A migration barrier leaves out the cost of forming the defect. Antisites weren't sought beside a guest, while one of the host's own defects stands for any small group that was found with that atom less or more. Guests weren't tried inside the liner or cap. This sort missed its lab check, of activation energies along wires' interfaces. Differences between liners or caps were off by 0.39 eV, or 128% of their measured size. Real liners and caps are often amorphous, and ours are crystals. "], "members": [{"member": "coincidence interface of Si-terminated CoSi2(111) with Si-terminated 3C-SiC(111)", "r²SCAN": -1.1, "PBEsol": -0.79, "RPBE": -0.98}, {"member": "coincidence interface of Si-terminated CoSi2(111) with Ta-terminated WC-type TaN(0001)", "note": "For Cl in place of Si, with one Si vacancy, at the interface: at its highest point in either direction the two sides have sheared by 0.4 Å, which one defect couldn't do to a wide interface, so that barrier may depend on the cell's width.", "r²SCAN": -0.93, "PBEsol": -0.83, "RPBE": -0.52}, {"member": "coincidence interface of Si-terminated CoSi2(111) with β-Si3N4(0001)", "note": "This cell is only 7.5 Å wide, so its energies depend on the coverage. ", "r²SCAN": -0.87, "PBEsol": -0.83, "RPBE": -0.74}], "agreement": {"margin": 0.05, "all methods": {"on_each_member's_sign": {"agree": 3, "disagree": 0}, "on_each_pair's_order": {"agree": 0, "disagree": 1, "too_close_to_tell": 2}}, "PBEsol against r²SCAN": {"on_each_member's_sign": {"agree": 3, "disagree": 0}, "on_each_pair's_order": {"agree": 0, "disagree": 0, "too_close_to_tell": 3}, "mean_difference": 0.15, "mean_absolute_difference_as_percent_of_the_mean_size": 15.5, "mean_absolute_difference_in_changes_between_members_as_percent_of_their_mean_size": 117.4}, "RPBE against r²SCAN": {"on_each_member's_sign": {"agree": 3, "disagree": 0}, "on_each_pair's_order": {"agree": 2, "disagree": 1}, "mean_difference": 0.22, "mean_absolute_difference_as_percent_of_the_mean_size": 22.8, "mean_absolute_difference_in_changes_between_members_as_percent_of_their_mean_size": 126.1}}}]}